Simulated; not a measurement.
{"series": "Fe clusters on monolayer 1T-SnS₂", "what_changes": "the number of atoms", "about": "These values are gathered from the members' own records, and the series may have further members that aren't given here. A pair of members is compared in the methods that have both. The methods disagree on it if two put it in opposite orders, each by more than any stated margin, and it's otherwise too close to tell if one is within that margin. Signs are counted likewise. A percentage is null where the mean size is within the margin. Agreement between methods doesn't show that they're right.", "quantities": [{"quantity": "energy per atom over the bulk metal, in eV", "methods_and_checks": ["Slab DFT in our DFT code, on the lowest flat and heaped clusters that a search with learned potentials and DFT found. Each semilocal method relaxed those, and any hybrid's or VASP's values are single points. A positive binding is a gain. One that breaks or much stretches a bond of the slab counts as reacted, and is used only where no other was found, or where most clusters react. A cluster is heaped if an atom sits on top of others, or stands over 1.2 Å above one and clearly further from the slab, so an upright one counts. Any other is called flat, and can be tilted, puckered or even three-dimensional. Either may be a saddle. This method missed our own marks against measurements. In r²SCAN+rVV10, dimers' binding on metals had a median error of 47% (0.09 eV; always guessing the measured median gives 34%), too strong in 6 of 14, with the right sign in 10 of 11 changes over 0.1 eV. Lone atoms' binding, nearly all on metals, had a median error of 26% (0.53 eV; always guessing the measured median gives 15%), too strong in 21 of 26, with the right sign in 48 of 62 changes over 0.1 eV. Whether the flat cluster of six is the lower gave the observed wetting in 50 of 59 pairs, and wrongly said 'wets' in 9 and 'does not wet' in 0, while guessing that metals alone are wetted gets 50. No nitride, silica or passivated face was among these. The search can miss a form's lowest cluster, and the slab, its mesh or a sheet's cell can be too small. A search of twice the effort from another seed, on 25 random pairs whose surface mostly stays intact, ended over 0.1 eV lower for 8 of 129 structures and as much higher for 1 (by at most 1.2 eV, or 11% of that one's binding against free atoms). It found 6 forms that the first hadn't, and missed 3. With a denser mesh (and a metal one layer thicker) or a wider sheet, the binding per atom of 12 clusters of four against free atoms moved by at most 0.09 eV (2%). Heaped less flat moved by at most 0.11 eV (10% of its mean size), but for one case whose new search missed the lowest heap, by 2.0 eV."], "members": [{"member": "2 atoms", "note": "The surface reacts, and a lower structure may well have been missed.", "r²SCAN+rVV10": 1.0, "PBEsol": 0.77, "rev-vdW-DF2": 0.8}, {"member": "3 atoms", "note": "The surface reacts, and a lower structure may well have been missed.", "r²SCAN+rVV10": 0.57, "PBEsol": 0.45, "rev-vdW-DF2": 0.4}], "agreement": {"margin": 0.04, "all methods": {"on_each_member's_sign": {"agree": 2, "disagree": 0}, "on_each_pair's_order": {"agree": 1, "disagree": 0}}, "PBEsol against r²SCAN+rVV10": {"on_each_member's_sign": {"agree": 2, "disagree": 0}, "on_each_pair's_order": {"agree": 1, "disagree": 0}, "mean_difference": -0.175, "mean_absolute_difference_as_percent_of_the_mean_size": 22.3, "mean_absolute_difference_in_changes_between_members_as_percent_of_their_mean_size": 25.6}, "rev-vdW-DF2 against r²SCAN+rVV10": {"on_each_member's_sign": {"agree": 2, "disagree": 0}, "on_each_pair's_order": {"agree": 1, "disagree": 0}, "mean_difference": -0.185, "mean_absolute_difference_as_percent_of_the_mean_size": 23.6, "mean_absolute_difference_in_changes_between_members_as_percent_of_their_mean_size": 7.0}}}]}